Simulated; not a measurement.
{"formula": "SrIrO4", "space_group": "Pbcm", "property": "altermagnetism and spin splitting", "method": {"name": "r²SCAN", "program": "dft", "known_error": "Its classing of a given order agreed with a second analysis for all 137 antiferromagnets in our tests, so it is as sure as the calculated order and structure."}, "notes": ["These values belong to the calculated collinear order, which may well not be the real one, and another order would have others.", "In the calculated order, spins are opposed in all of the Ir–Ir pairs at 3.68 Å and in none at 5.20 Å. The real crystal's pattern can be another.", "The values leave out spin–orbit coupling.", "The remaining notes are on the crystal's structure and ground state.", "A non-collinear magnetic order, of which none was calculated, may be lower.", "The ground state's band edges weren't searched for again with spin–orbit coupling, so its gap with that may be too wide. The ground state's two gaps alone don't show whether spin–orbit coupling has inverted the bands.", "Without a U, r²SCAN can turn an insulating oxide or halide with moments into a metal.", "The magnetic orders were compared without spin–orbit coupling, which is strong on Ir, and can change which is lowest.", "r²SCAN can give a metal moments that are too large, or that the real one lacks, and can choose the wrong order."], "caution": "The crystal's structure or ground state is in some doubt; see the notes after the results.", "structure": {"cell": {"a": 5.573, "b": 7.346, "c": 7.357}, "sites": [["Sr", "4d", 0.4783, 0.1868, 0.25], ["Ir", "4a", 0, 0, 0], ["O", "4c", 0.1391, 0.25, 0], ["O", "4d", 0.1157, 0.5266, 0.25], ["O", "8e", 0.3032, 0.5806, 0.5684]], "relaxed_in": "r²SCAN", "starting_structure": "a guess, made by putting other elements into another crystal's structure, and relaxing or resizing it with learned potentials"}, "values": {"is_altermagnet": false, "largest_spin_moment_within_a_sphere_μB": 0.85, "best_other_order_less_best_altermagnet_meV_per_magnetic_atom": -18}, "ground_state": {"method": "r²SCAN", "program": "dft", "energy_above_hull_meV_per_atom": 13, "magnetic_order": "antiferromagnetic"}, "notes_on_the_results": {"notes": ["It isn't an altermagnet, since a translation takes one spin's atoms to the other's, which makes the two spins' bands the same at every k-point. Of the orders that were searched, the best altermagnet lies 18 meV per Ir higher. That compares the best order of each sort on the structure and k-points of the search's rougher runs, and so leaves out what each gains by relaxing.", "The remaining notes are on the crystal's structure and ground state.", "Against the structure on which the magnetic orders were first compared, the lowest one's relaxation strains the crystal by up to 1.5%."]}}